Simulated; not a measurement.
{"material": "Pnnm Pd₂B(101) on Pnma CaTiO₃(010)", "family": "metals on semiconductors and insulators", "design": {"substrate": "CaTiO3", "film": "Pd2B", "fit": 1}, "method": "One abrupt interface between two stoichiometric slabs in vacuum, at 0 K, with the film strained to the substrate. Indices are on the axes of each space group's standard setting. Each crystal was relaxed beforehand in r²SCAN+rVV10 in VASP. The learned potential PET-MAD ranked its faces and endings, and with D3 chose the arrangement, and but for magnetic metals and some other magnets set the film's thinning and inner displacements and each slab's far face, which DFT holds as they are. r²SCAN+rVV10 in our DFT code (PAW, 480 eV, dipole correction) relaxed up to 6 Å on each side of the interface, and the same atoms of each slab alone, for up to three pairs of endings. The values are those of the pair with the highest work of separation less the cost of its two cuts, which is the potential's less what the bare slabs gain in DFT. Band edges are those of the unstrained bulk crystals in HSE06, plus any spin–orbit shift from r²SCAN in VASP, lined up by the atoms' potentials in each slab's middle, and followed to the interface along any field there.", "check_against_measurements": {"summary": "The barriers were compared with published measurements on 249 pairs, whatever face was measured and with a pair's two barriers related by its measured gap, and were 0.45 eV off for electrons and 0.53 for holes (root mean square), with the largest misses on wide gaps. Their differences between two substrates under one metal beat predicting none, though for electrons only narrowly without the gaps of over 5 eV, but those between two metals on one substrate didn't: they were 0.44 eV off against 0.38, though 70% of those measured at 0.2 eV or more had the right sign. The works were compared with those of 62 pairs, mostly from liquid drops on ceramics or glass and then raised by 28% (the median by which the solid metals' calculated surface energies exceed their liquids' measured surface tensions), and were 0.76 J/m² too high on average, most of all on nitrides, SiC and diamond, and their differences were worse than predicting none (1.04 against 0.54 J/m²). The dipole is unchecked. Where two metals' barriers were calculated to differ by 0.65 eV or more, the measured difference was typically a third of that, so a ranking of metals is the calculation's, and may not hold in real contacts. The 25 electron barriers that were calculated at 0.6 eV or less, with 1.5 eV or more for holes, were 0.5 eV too low on average. About a fifth of the library was added after this comparison: most of its magnets, ordered alloys and semimetals, every crystal of over 24 atoms, and those with Pr, Nd or a noble gas. Eleven electron barriers with those metals, seven of them Cr's, were then 0.77 eV off, or 0.43 without Cr on BN, which was 2.2 eV too low. Three more were stopped unfinished.", "properties": {"electron barrier": {"bar": "missed, with an error in a change of substrate of 0.63 eV, against a bar of 0.40 and 1.31 for predicting no change", "least_change_taken_as_resolved": "0.65 eV"}, "hole barrier": {"bar": "missed, with an error in a change of substrate of 0.80 eV, against a bar of 0.40 and 1.71 for predicting no change", "least_change_taken_as_resolved": "0.8 eV"}}, "failed": {"a barrier's change between two metals on one substrate": "an error of 0.44 eV, against a bar of 0.40 and 0.38 for predicting no change", "work of separation": "an error in a change of 1.04 J/m², against a bar of 0.45 and 0.54 for predicting no change"}}, "known_limit": "Against measurements of liquid metals on crystals with a gap, this method's works of separation did worse than predicting no change. They are those of ideal, clean faces, and can be many times the measured ones, above all on diamond, SiC and nitrides.", "warnings": ["Nothing tests how far the two crystals would react in time, or whether this interface could be grown. Other faces, endings or oxygen contents can give very different values."], "substrate": {"formula": "CaTiO3", "space_group": "Pnma", "lattice_lengths_A": [5.444, 7.62, 5.363], "face": "(010)", "cells_in_the_ending": 1, "outer_planes_before_relaxing": "Ca₂O₂, O₂ at 1.6 Å, Ti₂ at 1.9 Å, O₂ at 2.2 Å", "on_the_relaxed_bare_face": "each element's outermost atom lies at a depth of 0.0 Å for O, 0.2 Å for Ca and 1.9 Å for Ti", "hse06_gap_eV": 3.93, "r2scan_rvv10_gap_without_spin_orbit_coupling_eV": 2.82, "spin_orbit_coupling_included": false, "bare_ionisation_energy_eV": 5.26, "bare_electron_affinity_eV": 1.33}, "film": {"formula": "Pd2B", "space_group": "Pnnm", "lattice_lengths_A": [4.702, 5.133, 3.137], "face": "(101)", "cells_in_the_ending": 1, "outer_planes_before_relaxing": "Pd₂, B₂ at 0.7 Å, Pd₂ at 1.3 Å, Pd₂ at 2.6 Å", "on_the_relaxed_bare_face": "each element's outermost atom lies at a depth of 0.0 Å for Pd and 0.4 Å for B", "note": "The lattice lengths are the unstrained crystal's, and the bare levels the strained film's.", "bare_work_function_eV": 5.11}, "fit": "1 cell of Pd₂B(101) on 1 of CaTiO₃(010), with [010] along [001], in 29.2 Å² and 80 atoms; the film is strained by +4.5% and −3.7% in the plane and −0.5% along its normal", "values": {"electron_barrier_eV": 1.29, "hole_barrier_eV": 2.63, "work_of_separation_J_per_m2": 1.32, "shortest_distance_across_A": 2.25, "interface_dipole_eV": 2.48}, "standard_errors": {}, "definitions": {"electron_barrier_eV": "The substrate's conduction edge less the Fermi level.", "hole_barrier_eV": "The Fermi level less the substrate's valence edge.", "work_of_separation_J_per_m2": "The energy to part the interface into two relaxed slabs, with the film still strained.", "shortest_distance_across_A": "The shortest distance between an atom of the substrate and one of the film.", "interface_dipole_eV": "How far joining raises the film's levels against the substrate's, from where a common vacuum level puts them."}, "search": ["the learned potential PET-MAD, with D3's dispersion, relaxed 32 placings of 2 pairs of endings, and has a work of separation of 1.45 J/m² for this one", "CaTiO₃ ends, before relaxing and in one cell of its face, in Ca₂O₂, O₂ at 1.6 Å, Ti₂ at 1.9 Å, O₂ at 2.2 Å", "Pd₂B ends, before relaxing and in one cell of its face, in Pd₂, B₂ at 0.7 Å, Pd₂ at 1.3 Å, Pd₂ at 2.6 Å"], "other_endings": ["in the same DFT with CaTiO₃ ending in O₂, Ti₂ at 0.3 Å, O₂ at 0.6 Å, Ca₂O₂ at 2.2 Å, which ranks 0.15 J/m² behind: electron barrier 0.70 eV, hole barrier 3.22 eV, dipole +0.68 eV and work of separation 1.17 J/m², with a bare ionisation energy of 7.66 eV for CaTiO₃ and Pd–O nearest across (its joined cell's furthest atom, of Pd, moved 0.26 Å)"], "bonding": "shortest distance across 2.25 Å (Pd–O, the film's atom first); contacts within 1.17 times their covalent radii and 0.7 Å of both atoms' shortest: Pd–O 6.9 per nm² at 2.25 Å, B–Ca 6.9 per nm² at 2.93 Å, Pd–Ca 6.9 per nm² at 3.56 Å", "structure": {"cell_A": [[5.363, 0.0, 0.0], [0.0, 5.444, 0.0], [0.0, 0.0, 44.8]], "symbols": "O O Ti Ti O O Ca Ca O O O O Ti Ti O O Ca Ca O O O O Ti Ti O O Ca Ca O O O O Ti Ti O O Ca Ca O O O O Ti Ti O O Ca Ca O O Pd Pd B B Pd Pd Pd Pd B B Pd Pd Pd Pd B B Pd Pd Pd Pd B B Pd Pd Pd Pd B B Pd Pd", "substrate_atoms": 50, "positions_from_the_learned_potential_A": [[3.85, 1.16, 7.06], [4.2, 3.88, 7.06], [2.78, 2.81, 7.42], [5.26, 0.09, 7.42], [1.48, 4.15, 7.59], [1.21, 1.43, 7.59], [2.59, 0.18, 9.09], [0.09, 2.9, 9.09], [3.12, 2.63, 9.23], [4.93, 5.35, 9.23], [1.13, 1.59, 10.8], [1.55, 4.31, 10.8], [0.01, 5.38, 11.14], [2.67, 2.65, 11.14], [4.23, 3.89, 11.44], [3.81, 1.17, 11.44], [2.73, 5.22, 13.01], [5.32, 2.5, 13.01], [2.27, 2.82, 13.01], [0.41, 0.1, 13.01], [3.8, 1.14, 14.61], [4.24, 3.86, 14.61], [2.68, 2.72, 14.92], [0.0, 0.0, 14.92], [1.56, 4.3, 15.22], [1.12, 1.58, 15.22], [2.64, 0.22, 16.82], [0.04, 2.95, 16.82], [3.09, 2.62, 16.82], [4.95, 5.34, 16.82], [1.12, 1.58, 18.42], [1.56, 4.3, 18.42], [0.0, 0.0, 18.73], [2.68, 2.72, 18.73], [4.24, 3.86, 19.03], [3.8, 1.14, 19.03], [2.72, 5.23, 20.61], [5.33, 2.51, 20.61], [2.28, 2.82, 20.61], [0.39, 0.1, 20.61], [3.78, 1.12, 22.28], [4.25, 3.84, 22.28], [2.66, 2.75, 22.56], [0.03, 0.03, 22.56], [1.59, 4.33, 22.78], [1.08, 1.61, 22.77], [2.8, 0.2, 24.28], [5.25, 2.93, 24.29], [2.96, 2.6, 24.43], [5.08, 5.33, 24.43], [4.58, 5.36, 37.74], [3.46, 2.64, 37.74], [2.7, 0.78, 37.38], [5.34, 3.5, 37.38], [0.92, 1.8, 36.7], [1.76, 4.52, 36.69], [4.56, 3.61, 35.36], [3.49, 0.88, 35.36], [2.69, 4.5, 34.77], [5.36, 1.78, 34.77], [0.86, 0.01, 34.07], [1.83, 2.74, 34.07], [4.51, 1.86, 32.83], [3.53, 4.58, 32.83], [2.68, 2.79, 32.16], [0.0, 0.07, 32.16], [0.85, 3.72, 31.48], [1.83, 1.0, 31.48], [4.52, 0.13, 30.23], [3.52, 2.85, 30.23], [2.71, 1.05, 29.55], [5.34, 3.78, 29.55], [0.88, 1.99, 28.92], [1.8, 4.71, 28.92], [4.43, 3.69, 27.62], [3.62, 0.97, 27.62], [2.57, 4.68, 27.01], [0.11, 1.96, 27.01], [0.73, 0.1, 26.41], [1.96, 2.82, 26.41]], "relaxed_positions_A": [[3.85, 1.16, 7.06], [4.2, 3.88, 7.06], [2.78, 2.81, 7.42], [5.26, 0.09, 7.42], [1.48, 4.15, 7.59], [1.21, 1.43, 7.59], [2.59, 0.18, 9.09], [0.09, 2.9, 9.09], [3.12, 2.63, 9.23], [4.93, 5.35, 9.23], [1.13, 1.59, 10.8], [1.55, 4.31, 10.8], [0.01, 5.38, 11.14], [2.67, 2.65, 11.14], [4.23, 3.89, 11.44], [3.81, 1.17, 11.44], [2.73, 5.22, 13.01], [5.32, 2.5, 13.01], [2.27, 2.82, 13.01], [0.41, 0.1, 13.01], [3.8, 1.14, 14.61], [4.24, 3.86, 14.61], [2.68, 2.72, 14.92], [0.0, 0.0, 14.92], [1.56, 4.3, 15.22], [1.12, 1.58, 15.22], [2.64, 0.22, 16.82], [0.04, 2.95, 16.82], [3.09, 2.62, 16.82], [4.95, 5.34, 16.82], [1.12, 1.58, 18.42], [1.56, 4.3, 18.42], [0.0, 0.0, 18.73], [2.68, 2.72, 18.73], [4.24, 3.86, 19.03], [3.8, 1.14, 19.03], [2.72, 5.22, 20.61], [5.32, 2.5, 20.61], [2.28, 2.82, 20.62], [0.4, 0.1, 20.62], [3.79, 1.13, 22.28], [4.26, 3.85, 22.28], [2.66, 2.76, 22.55], [0.03, 0.04, 22.55], [1.6, 4.35, 22.79], [1.08, 1.63, 22.79], [2.8, 0.23, 24.28], [5.25, 2.96, 24.28], [2.97, 2.61, 24.44], [5.07, 5.33, 24.44], [4.58, 5.24, 37.79], [3.46, 2.52, 37.78], [2.7, 0.65, 37.43], [5.34, 3.38, 37.43], [0.92, 1.68, 36.74], [1.76, 4.4, 36.74], [4.56, 3.49, 35.41], [3.49, 0.76, 35.41], [2.69, 4.38, 34.82], [5.36, 1.66, 34.82], [0.86, -0.11, 34.12], [1.83, 2.61, 34.12], [4.51, 1.74, 32.88], [3.53, 4.46, 32.87], [2.68, 2.67, 32.2], [0.0, -0.05, 32.2], [0.85, 3.6, 31.53], [1.83, 0.88, 31.53], [4.53, 0.02, 30.27], [3.52, 2.74, 30.27], [2.71, 0.93, 29.61], [5.33, 3.65, 29.61], [0.89, 1.89, 28.94], [1.79, 4.61, 28.94], [4.44, 3.65, 27.67], [3.6, 0.93, 27.67], [2.58, 4.67, 27.03], [0.1, 1.94, 27.03], [0.72, 0.07, 26.45], [1.96, 2.79, 26.45]], "largest_force_eV_per_A": 0.086}, "run_times": ["structure search with the learned potential PET-MAD and D3 (80 atoms): 164 s on 16 vCPUs (Intel Xeon).", "r²SCAN+rVV10 potentials and edges of a bulk crystal in our DFT code (20 atoms): 10 s on 16 vCPUs (AMD EPYC).", "HSE06 band edges of a bulk crystal in our DFT code (20 atoms): 12 s on 60 vCPUs (AMD EPYC).", "r²SCAN+rVV10 relaxation of a slab in our DFT code, 5 runs (30 to 80 atoms): 45 to 538 s each on 16 vCPUs (AMD EPYC, Intel Xeon).", "r²SCAN+rVV10 single point of a slab in our DFT code, 5 runs (30 to 80 atoms): 30 to 598 s each on 16 vCPUs (AMD EPYC, Intel Xeon)."]}